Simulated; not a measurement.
{"material": "Pm-3m TmAu(111) on R-3m Ba₃As₂O₈(0001)", "family": "metals on semiconductors and insulators", "design": {"substrate": "Ba3As2O8", "film": "TmAu", "fit": 1}, "method": "One abrupt interface between two stoichiometric slabs in vacuum, at 0 K, with the film strained to the substrate. Indices are on the axes of each space group's standard setting. Each crystal was relaxed beforehand in r²SCAN+rVV10 in VASP. The learned potential PET-MAD ranked its faces and endings, and with D3 chose the arrangement, and but for magnetic metals and some other magnets set the film's thinning and inner displacements and each slab's far face, which DFT holds as they are. r²SCAN+rVV10 in our DFT code (PAW, 480 eV, dipole correction) relaxed up to 6 Å on each side of the interface, and the same atoms of each slab alone, for up to three pairs of endings. The values are those of the pair with the highest work of separation less the cost of its two cuts, which is the potential's less what the bare slabs gain in DFT. Band edges are those of the unstrained bulk crystals in HSE06, plus any spin–orbit shift from r²SCAN in VASP, lined up by the atoms' potentials in each slab's middle, and followed to the interface along any field there.", "check_against_measurements": {"summary": "The barriers were compared with published measurements on 249 pairs, whatever face was measured and with a pair's two barriers related by its measured gap, and were 0.45 eV off for electrons and 0.53 for holes (root mean square), with the largest misses on wide gaps. Their differences between two substrates under one metal beat predicting none, though for electrons only narrowly without the gaps of over 5 eV, but those between two metals on one substrate didn't: they were 0.44 eV off against 0.38, though 70% of those measured at 0.2 eV or more had the right sign. The works were compared with those of 62 pairs, mostly from liquid drops on ceramics or glass and then raised by 28% (the median by which the solid metals' calculated surface energies exceed their liquids' measured surface tensions), and were 0.76 J/m² too high on average, most of all on nitrides, SiC and diamond, and their differences were worse than predicting none (1.04 against 0.54 J/m²). The dipole is unchecked. Where two metals' barriers were calculated to differ by 0.65 eV or more, the measured difference was typically a third of that, so a ranking of metals is the calculation's, and may not hold in real contacts. The 25 electron barriers that were calculated at 0.6 eV or less, with 1.5 eV or more for holes, were 0.5 eV too low on average. About a fifth of the library was added after this comparison: most of its magnets, ordered alloys and semimetals, every crystal of over 24 atoms, and those with Pr, Nd or a noble gas. Eleven electron barriers with those metals, seven of them Cr's, were then 0.77 eV off, or 0.43 without Cr on BN, which was 2.2 eV too low. Three more were stopped unfinished.", "properties": {"electron barrier": {"bar": "missed, with an error in a change of substrate of 0.63 eV, against a bar of 0.40 and 1.31 for predicting no change", "least_change_taken_as_resolved": "0.65 eV"}, "hole barrier": {"bar": "missed, with an error in a change of substrate of 0.80 eV, against a bar of 0.40 and 1.71 for predicting no change", "least_change_taken_as_resolved": "0.8 eV"}}, "failed": {"a barrier's change between two metals on one substrate": "an error of 0.44 eV, against a bar of 0.40 and 0.38 for predicting no change", "work of separation": "an error in a change of 1.04 J/m², against a bar of 0.45 and 0.54 for predicting no change"}}, "known_limit": "Against measurements of liquid metals on crystals with a gap, this method's works of separation did worse than predicting no change. They are those of ideal, clean faces, and can be many times the measured ones, above all on diamond, SiC and nitrides. Where our DFT code holds a lanthanide's 4f shell in the core, it uses pslibrary's PAW files with an added f projector. That projector was set by agreement with VASP, so a repeat in VASP isn't wholly independent. Our DFT code often warns that a k-mesh, which is shifted off Γ, lacks the crystal's symmetry. For 107 bulk crystals with that warning, the HSE06 gaps were within 0.1 eV of VASP's. Its effect on the slabs is untested.", "warnings": ["The 4f electrons of Tm are held in the core, as for a trivalent atom, by pslibrary's PAW files with an added f projector that was set by agreement with VASP.", "Nothing tests how far the two crystals would react in time, or whether this interface could be grown. Other faces, endings or oxygen contents can give very different values."], "caution": "Some of these results are doubtful; see the notes after them.", "substrate": {"formula": "Ba3As2O8", "space_group": "R-3m", "lattice_lengths_A": [5.752, 5.752, 21.204], "face": "(0001)", "cells_in_the_ending": 1, "outer_planes_before_relaxing": "Ba, O₃ at 0.6 Å, As at 1.1 Å, BaO₂ at 2.7 Å", "on_the_relaxed_bare_face": "each element's outermost atom lies at a depth of 0.0 Å for Ba, 0.4 Å for O and 1.0 Å for As", "hse06_gap_eV": 6.27, "r2scan_rvv10_gap_without_spin_orbit_coupling_eV": 5.1, "spin_orbit_coupling_included": true, "bare_ionisation_energy_eV": 5.75, "bare_electron_affinity_eV": -0.52}, "film": {"formula": "TmAu", "space_group": "Pm-3m", "lattice_lengths_A": [3.51, 3.51, 3.51], "face": "(111)", "cells_in_the_ending": 1, "outer_planes_before_relaxing": "Tm, Au at 1.0 Å, Tm at 2.0 Å", "on_the_relaxed_bare_face": "each element's outermost atom lies at a depth of 0.0 Å for Tm and 0.9 Å for Au", "note": "The lattice lengths are the unstrained crystal's, and the bare levels the strained film's.", "bare_work_function_eV": 2.72}, "fit": "4 cells of TmAu(111) on 3 of Ba₃As₂O₈(0001), with [1-10] along [10-10], in 86.0 Å² and 165 atoms; the film is strained by +0.4% and +0.4% in the plane and −0.1% along its normal", "values": {"electron_barrier_eV": 0.54, "hole_barrier_eV": 5.73, "work_of_separation_J_per_m2": 0.87, "shortest_distance_across_A": 2.25, "interface_dipole_eV": 2.7}, "standard_errors": {"electron_barrier_eV": 0.08, "hole_barrier_eV": 0.08, "interface_dipole_eV": 0.08}, "definitions": {"electron_barrier_eV": "The substrate's conduction edge less the Fermi level.", "hole_barrier_eV": "The Fermi level less the substrate's valence edge.", "work_of_separation_J_per_m2": "The energy to part the interface into two relaxed slabs, with the film still strained.", "shortest_distance_across_A": "The shortest distance between an atom of the substrate and one of the film.", "interface_dipole_eV": "How far joining raises the film's levels against the substrate's, from where a common vacuum level puts them.", "standard_errors": "Rough allowances for tied endings, a field in a slab, charge in r²SCAN's bands or a semimetal's gap on the k-mesh. They aren't statistical, and leave out the method's own error."}, "search": ["the learned potential PET-MAD, with D3's dispersion, relaxed 32 placings of 2 pairs of endings, and has a work of separation of 0.92 J/m² for this one", "Ba₃As₂O₈ ends, before relaxing and in one cell of its face, in Ba, O₃ at 0.6 Å, As at 1.1 Å, BaO₂ at 2.7 Å", "TmAu ends, before relaxing and in one cell of its face, in Tm, Au at 1.0 Å, Tm at 2.0 Å", "the potential has no spin, and was given Y in place of Tm"], "other_endings": ["in the same DFT with TmAu ending in Au, Tm at 1.0 Å, Au at 2.0 Å, which ranks 0.27 J/m² behind: electron barrier 1.20 eV, hole barrier 5.07 eV, dipole +3.00 eV and work of separation 0.61 J/m², with a bare work function of 3.68 eV for TmAu and Tm–O nearest across (its joined cell's furthest atom, of Au, moved 0.68 Å)"], "bonding": "shortest distance across 2.25 Å (Tm–O, the film's atom first); contacts within 1.17 times their covalent radii and 0.7 Å of both atoms' shortest: Tm–O 7.0 per nm² at 2.25–2.55 Å, Au–Ba 3.5 per nm² at 3.25–3.45 Å", "structure": {"cell_A": [[0.0, 9.963, 0.0], [-8.628, -4.981, 0.0], [0.0, 0.0, 46.08]], "symbols": "Ba O O O As O Ba O As O O O Ba Ba O O O As O Ba O As O O O Ba Ba O O O As O Ba O As O O O Ba Ba O O O As O Ba O As O O O Ba Ba O O O As O Ba O As O O O Ba Ba O O O As O Ba O As O O O Ba Ba O O O As O Ba O As O O O Ba Ba O O O As O Ba O As O O O Ba Ba O O O As O Ba O As O O O Ba Au Tm Au Tm Au Tm Au Tm Au Tm Au Tm Au Tm Au Tm Au Tm Au Tm Au Tm Au Tm Au Tm Au Tm Au Tm Au Tm Au Tm Au Tm Au Tm Au Tm Au Tm Au Tm Au Tm Au Tm", "substrate_atoms": 117, "positions_from_the_learned_potential_A": [[-5.75, -0.0, 6.7], [-1.5, 2.44, 7.14], [-4.24, 2.47, 7.14], [-2.89, 0.08, 7.13], [-2.88, 1.66, 7.73], [-5.75, -0.0, 9.16], [-5.75, 3.33, 9.22], [-2.88, 1.65, 9.43], [-5.75, -0.0, 10.85], [-4.26, 4.18, 11.41], [-7.24, 4.18, 11.41], [-5.75, 1.6, 11.41], [-2.88, 1.66, 11.97], [-5.75, 3.32, 13.62], [-4.36, 0.8, 14.19], [-1.39, 0.8, 14.19], [-2.88, 3.38, 14.19], [-5.75, 0.0, 14.77], [-5.75, 3.32, 16.2], [-2.88, 1.66, 16.33], [-2.88, 4.98, 16.46], [-5.75, 3.32, 17.89], [-7.14, 2.52, 18.47], [-4.36, 2.52, 18.47], [-5.75, 4.92, 18.47], [-5.75, 0.0, 19.04], [-2.88, 1.66, 20.69], [-4.33, 4.1, 21.4], [-7.11, 4.13, 21.24], [-5.81, 1.7, 21.33], [-5.75, 3.31, 21.86], [-3.53, 1.36, 23.28], [-5.9, -0.06, 23.45], [-5.93, 3.36, 23.55], [-3.0, 1.63, 24.83], [-4.1, 1.01, 26.03], [-1.55, 0.83, 25.19], [-2.84, 3.27, 25.23], [-5.46, 3.51, 25.98], [-8.62, 4.98, 6.7], [-4.37, 7.43, 7.14], [-7.12, -2.51, 7.14], [-5.77, 5.06, 7.13], [-5.75, 6.64, 7.73], [-8.63, 4.98, 9.16], [-8.63, -1.66, 9.22], [-5.75, 6.63, 9.43], [-8.63, 4.98, 10.85], [-7.14, -0.8, 11.41], [-1.49, 4.18, 11.41], [-0.0, 1.6, 11.41], [-5.75, -3.32, 11.97], [-0.0, 3.32, 13.62], [-7.24, -4.18, 14.19], [-4.26, 5.78, 14.19], [-5.75, -1.6, 14.19], [-0.0, 0.0, 14.77], [-8.63, -1.66, 16.2], [-5.75, -3.32, 16.33], [-5.75, -0.0, 16.46], [-0.0, 3.32, 17.89], [-1.39, 2.52, 18.47], [-7.24, -2.46, 18.47], [0.0, 4.92, 18.47], [-0.0, 0.0, 19.04], [-5.75, -3.32, 20.69], [-7.27, -0.89, 21.32], [-1.4, 4.1, 21.42], [-0.02, 1.68, 21.46], [-0.01, 3.3, 21.95], [-5.47, -3.12, 23.52], [-8.48, 4.73, 23.44], [-8.55, -1.58, 23.64], [-5.69, -3.22, 25.19], [-7.03, 5.8, 25.58], [-4.28, 6.03, 25.89], [-5.87, -1.65, 25.85], [-0.25, 2.9, 26.11], [-2.87, 4.98, 6.7], [-7.25, 2.44, 7.14], [-1.37, 7.45, 7.14], [-0.01, 5.06, 7.13], [-8.63, 1.66, 7.73], [-2.88, 4.98, 9.16], [-2.87, -1.66, 9.22], [-0.0, 6.63, 9.43], [-2.88, 4.98, 10.85], [-1.39, -0.8, 11.41], [-4.36, -0.8, 11.41], [-2.88, 6.58, 11.41], [-0.0, 6.64, 11.97], [-2.88, -1.66, 13.62], [-1.49, 5.78, 14.19], [-7.14, 0.8, 14.19], [0.0, 8.36, 14.19], [-2.88, 4.98, 14.77], [-2.88, -1.66, 16.2], [0.0, 6.64, 16.33], [-0.0, -0.0, 16.46], [-2.88, -1.66, 17.89], [-4.26, -2.46, 18.47], [-1.49, 7.5, 18.47], [-2.88, -0.06, 18.47], [-2.88, 4.98, 19.04], [0.0, 6.64, 20.69], [-1.48, -0.83, 21.32], [-4.29, -0.87, 21.36], [-2.86, 6.73, 21.26], [-2.87, -1.64, 21.86], [-0.04, 6.67, 23.68], [-2.81, 5.26, 23.45], [-2.76, 8.22, 23.55], [-0.02, 6.55, 25.36], [-1.53, 5.96, 25.91], [-7.37, 0.58, 25.85], [-8.41, 3.14, 26.04], [-2.78, -1.43, 26.02], [-1.66, 3.64, 39.38], [-0.22, 1.15, 38.75], [-3.1, 1.15, 37.46], [-1.66, 3.64, 36.53], [-0.22, 1.15, 35.74], [-3.1, 1.15, 34.43], [-1.66, 3.62, 33.43], [-0.18, 1.19, 32.36], [-3.07, 1.16, 31.37], [-1.54, 3.58, 30.23], [-0.43, 0.98, 29.31], [-3.33, 1.23, 28.35], [-1.66, 8.62, 39.38], [-0.22, 6.13, 38.75], [-3.1, 6.13, 37.46], [-1.66, 8.62, 36.53], [-0.22, 6.13, 35.74], [-3.1, 6.13, 34.43], [-1.68, 8.64, 33.42], [-0.26, 6.08, 32.41], [-3.18, 6.05, 31.01], [-1.74, 8.54, 30.39], [-0.21, 6.01, 29.41], [-2.91, 5.83, 27.97], [-5.98, 1.15, 39.38], [-4.54, -1.34, 38.75], [-7.42, -1.34, 37.46], [-5.98, 1.15, 36.53], [-4.54, -1.34, 35.74], [-7.42, -1.34, 34.43], [-5.98, 1.14, 33.47], [-4.61, -1.41, 32.35], [-7.3, -1.26, 30.87], [-5.95, 1.31, 30.49], [-4.37, -1.45, 29.29], [-6.57, -0.41, 27.79], [-5.98, 6.13, 39.38], [-4.54, 3.64, 38.75], [-7.42, 3.64, 37.46], [-5.98, 6.13, 36.53], [-4.54, 3.64, 35.74], [-7.42, 3.64, 34.43], [-5.99, 6.11, 33.4], [-4.49, 3.74, 32.38], [-7.41, 3.76, 31.29], [-6.07, 6.17, 30.05], [-4.54, 3.74, 29.29], [-7.88, 3.47, 28.29]], "relaxed_positions_A": [[-5.75, -0.0, 6.7], [-1.5, 2.44, 7.14], [-4.24, 2.47, 7.14], [-2.89, 0.08, 7.13], [-2.88, 1.66, 7.73], [-5.75, -0.0, 9.16], [-5.75, 3.33, 9.22], [-2.88, 1.65, 9.43], [-5.75, 0.0, 10.85], [-4.26, 4.18, 11.41], [-7.24, 4.18, 11.41], [-5.75, 1.6, 11.41], [-2.88, 1.66, 11.97], [-5.75, 3.32, 13.62], [-4.36, 0.8, 14.19], [-1.39, 0.8, 14.19], [-2.88, 3.38, 14.19], [-5.75, 0.0, 14.77], [-5.75, 3.32, 16.2], [-2.88, 1.66, 16.33], [-2.88, 4.98, 16.46], [-5.75, 3.32, 17.89], [-7.14, 2.52, 18.47], [-4.36, 2.52, 18.47], [-5.75, 4.92, 18.47], [-5.75, 0.0, 19.04], [-2.88, 1.66, 20.69], [-4.34, 4.1, 21.3], [-7.1, 4.13, 21.14], [-5.82, 1.71, 21.21], [-5.75, 3.3, 21.77], [-3.6, 1.36, 23.16], [-5.93, -0.06, 23.42], [-5.94, 3.33, 23.44], [-3.0, 1.65, 24.68], [-4.07, 1.03, 25.89], [-1.55, 0.85, 24.95], [-2.83, 3.28, 25.04], [-5.45, 3.51, 25.93], [-8.62, 4.98, 6.7], [-4.37, 7.43, 7.14], [-7.12, -2.51, 7.14], [-5.77, 5.06, 7.13], [-5.75, 6.64, 7.73], [-8.63, 4.98, 9.16], [-8.63, -1.66, 9.22], [-5.75, 6.63, 9.43], [-8.63, 4.98, 10.85], [-7.14, -0.8, 11.41], [-1.49, 4.18, 11.41], [0.0, 1.6, 11.41], [-5.75, -3.32, 11.97], [0.0, 3.32, 13.62], [-7.24, -4.18, 14.19], [-4.26, 5.78, 14.19], [-5.75, -1.6, 14.19], [0.0, 0.0, 14.77], [-8.63, -1.66, 16.2], [-5.75, -3.32, 16.33], [-5.75, 0.0, 16.46], [0.0, 3.32, 17.89], [-1.39, 2.52, 18.47], [-7.24, -2.46, 18.47], [0.0, 4.92, 18.47], [0.0, 0.0, 19.04], [-5.75, -3.32, 20.69], [-7.27, -0.88, 21.23], [-1.4, 4.11, 21.34], [-0.01, 1.69, 21.38], [-0.01, 3.31, 21.89], [-5.46, -3.11, 23.4], [-8.44, 4.68, 23.4], [-8.53, -1.57, 23.56], [-5.69, -3.19, 25.07], [-7.01, 5.8, 25.42], [-4.27, 6.09, 25.77], [-5.91, -1.62, 25.69], [-0.29, 2.82, 26.14], [-2.87, 4.98, 6.7], [-7.25, 2.44, 7.14], [-1.37, 7.45, 7.14], [-0.01, 5.06, 7.13], [-8.63, 1.66, 7.73], [-2.88, 4.98, 9.16], [-2.87, -1.66, 9.22], [-0.0, 6.63, 9.43], [-2.88, 4.98, 10.85], [-1.39, -0.8, 11.41], [-4.36, -0.8, 11.41], [-2.88, 6.58, 11.41], [0.0, 6.64, 11.97], [-2.88, -1.66, 13.62], [-1.49, 5.78, 14.19], [-7.14, 0.8, 14.19], [0.0, 8.36, 14.19], [-2.88, 4.98, 14.77], [-2.88, -1.66, 16.2], [0.0, 6.64, 16.33], [0.0, 0.0, 16.46], [-2.88, -1.66, 17.89], [-4.26, -2.46, 18.47], [-1.49, 7.5, 18.47], [-2.88, -0.06, 18.47], [-2.88, 4.98, 19.04], [0.0, 6.64, 20.69], [-1.49, -0.82, 21.22], [-4.29, -0.87, 21.25], [-2.85, 6.75, 21.16], [-2.87, -1.63, 21.78], [-0.04, 6.67, 23.56], [-2.81, 5.32, 23.42], [-2.76, 8.24, 23.45], [-0.04, 6.54, 25.26], [-1.57, 6.03, 25.77], [-7.42, 0.52, 25.71], [-8.37, 3.13, 25.91], [-2.69, -1.38, 25.99], [-1.83, 3.73, 38.89], [-0.39, 1.24, 38.26], [-3.27, 1.24, 36.97], [-1.83, 3.73, 36.04], [-0.39, 1.24, 35.25], [-3.27, 1.24, 33.94], [-1.82, 3.73, 33.05], [-0.36, 1.28, 32.03], [-3.26, 1.17, 31.06], [-1.76, 3.62, 30.04], [-0.64, 0.99, 29.03], [-3.53, 1.23, 28.22], [-1.83, 8.71, 38.89], [-0.39, 6.22, 38.26], [-3.27, 6.22, 36.97], [-1.83, 8.71, 36.04], [-0.39, 6.22, 35.25], [-3.27, 6.22, 33.94], [-1.84, 8.68, 33.05], [-0.4, 6.14, 32.04], [-3.39, 6.13, 30.9], [-1.88, 8.58, 30.12], [-0.38, 6.05, 29.06], [-3.06, 5.89, 27.83], [-6.15, 1.24, 38.89], [-4.71, -1.25, 38.26], [-7.59, -1.25, 36.97], [-6.15, 1.24, 36.04], [-4.7, -1.25, 35.25], [-7.58, -1.25, 33.94], [-6.18, 1.22, 33.14], [-4.8, -1.31, 31.99], [-7.46, -1.23, 30.44], [-6.16, 1.39, 30.23], [-4.43, -1.54, 28.97], [-6.59, -0.38, 27.6], [-6.15, 6.22, 38.89], [-4.71, 3.73, 38.26], [-7.59, 3.73, 36.97], [-6.15, 6.22, 36.04], [-4.7, 3.73, 35.25], [-7.58, 3.73, 33.94], [-6.15, 6.19, 32.97], [-4.69, 3.75, 32.07], [-7.6, 3.82, 31.03], [-6.23, 6.19, 29.84], [-4.6, 3.81, 29.06], [-7.93, 3.55, 28.14]], "largest_force_eV_per_A": 0.078}, "notes_on_the_results": {"warnings": ["The slab of Ba₃As₂O₈ carries a field, by which its levels are put 0.51 eV lower at the interface than in its middle. The values are less sure for that.", "The joined cell has rearranged, moving an atom of Tm in TmAu by 1.3 Å, and another search could end elsewhere."]}, "run_times": ["structure search with the learned potential PET-MAD and D3 (165 atoms): 425 s on 16 vCPUs (AMD EPYC).", "r²SCAN+rVV10 potentials and edges of a bulk crystal in our DFT code (13 atoms): 8 s on 16 vCPUs (AMD EPYC).", "HSE06 band edges of a bulk crystal in our DFT code (13 atoms): 15 s on 16 vCPUs (AMD EPYC).", "r²SCAN+rVV10 relaxation of a slab in our DFT code, 3 runs (165 atoms): 2,986 to 15,184 s each on 16 vCPUs (AMD EPYC, Intel Xeon).", "r²SCAN+rVV10 single point of a slab in our DFT code, 2 runs (165 atoms): 1,288 to 2,215 s each on 60 vCPUs (Intel Xeon).", "r²SCAN+rVV10 relaxation of a slab in our DFT code, 3 runs (48 to 117 atoms): 66 to 167 s each on 16 vCPUs (AMD EPYC, Intel Xeon).", "r²SCAN+rVV10 single point of a slab in our DFT code, 3 runs (48 to 117 atoms): 58 to 81 s each on 16 vCPUs (AMD EPYC, Intel Xeon).", "r²SCAN+rVV10 relaxation of a slab in our DFT code (165 atoms): 2,107 s on 16 vCPUs (Intel Xeon).", "r²SCAN+rVV10 single point of a slab in our DFT code, with no result as it stopped with an error, 4 runs: 649 to 1,874 s each on 16 vCPUs (Intel Xeon)."]}